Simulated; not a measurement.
{"series": "Selective deposition: each precursor on a layer of MeSO₃H [methanesulfonic acid] on methylated amorphous SiO₂ (a model of SiOCH), with 2.8 Si–CH₃ and 1.4 OH per nm²", "what_changes": "the precursor", "about": "These values are gathered from the members' own records, and the series may have further members that aren't given here. A pair of members is compared in the methods that have both. The methods disagree on it if two put it in opposite orders, each by more than any stated margin, and it's otherwise too close to tell if one is within that margin. Signs are counted likewise. A percentage is null where the mean size is within the margin. Agreement between methods doesn't show that they're right.", "quantities": [{"quantity": "the whole precursor's adsorption energy on the full layer, in eV", "methods_and_checks": ["Plane-wave PAW DFT on slabs in the DFT code. Learned potentials proposed the structures, r²SCAN+rVV10 converged them, and any other method is a single point on those. Energies have no zero-point terms. Each member has the fastest of its searched reactions, by transition-state theory at 250 °C and 10 Pa, so the sort can change along the series. A product can fall back until its by-product leaves, or until a further step uses it up, which is assumed to take a second. An H atom that splits off an arriving molecule on a metal is assumed not to return. The layer is one packing in a small periodic cell, on an ideal slab, and a missing molecule repeats in every cell. A real layer has a range of gaps, and boundaries and dirt, and can spread aside to make room. A co-reactant can also change it, as by hydrolysing a silane's remaining ligands. So these numbers don't say whether a real film grows. No barrier in a layer has been checked against a measurement. Forty cases on layers were searched again, from another seed and with twice the effort. In r²SCAN+rVV10, 76 bound states moved by 0.06 eV on average (5% of the binding), and three were lower by 0.2 to 0.9 eV. 126 reactions' tops moved by 0.15 eV (13% of their mean distance from the gas's level): 12 were lower by 0.2 to 1.3 eV, and 14 higher by 0.2 to 1.0. So the fastest rate at 250 °C moved over a hundredfold on 17 of 75 faces. Both searches share their potentials and their rules for sites, and can miss the same path. These are calculated steps on ideal slabs, and no forecast of whether or where a film grows, even where the methods agree. A rule that we built on such steps called 22 of 50 published cases of selective deposition rightly (44%), where always saying “no selectivity” gets 25."], "members": [{"member": "Ru(EtCp)₂ [bis(ethylcyclopentadienyl)ruthenium]", "r²SCAN+rVV10": -0.66, "rev-vdW-DF2": -0.59, "optB88-vdW": -0.87, "HSE06-D3(BJ)": -0.77, "ωB97M-V": -0.76}, {"member": "Ru(tmm)(CO)₃ [tricarbonyl(trimethylenemethane)ruthenium]", "r²SCAN+rVV10": -0.48, "rev-vdW-DF2": -0.41, "optB88-vdW": -0.65, "HSE06-D3(BJ)": -0.57, "ωB97M-V": -0.52}, {"member": "RuO₄ [ruthenium tetroxide]", "r²SCAN+rVV10": -0.48, "rev-vdW-DF2": -0.4, "optB88-vdW": -0.61, "HSE06-D3(BJ)": -0.62, "ωB97M-V": -0.47}], "agreement": {"margin": 0.1, "all methods": {"on_each_member's_sign": {"agree": 3, "disagree": 0}, "on_each_pair's_order": {"agree": 2, "disagree": 0, "too_close_to_tell": 1}}, "rev-vdW-DF2 against r²SCAN+rVV10": {"on_each_member's_sign": {"agree": 3, "disagree": 0}, "on_each_pair's_order": {"agree": 2, "disagree": 0, "too_close_to_tell": 1}, "mean_difference": 0.0733, "mean_absolute_difference_as_percent_of_the_mean_size": 13.6, "mean_absolute_difference_in_changes_between_members_as_percent_of_their_mean_size": 5.6}, "optB88-vdW against r²SCAN+rVV10": {"on_each_member's_sign": {"agree": 3, "disagree": 0}, "on_each_pair's_order": {"agree": 2, "disagree": 0, "too_close_to_tell": 1}, "mean_difference": -0.17, "mean_absolute_difference_as_percent_of_the_mean_size": 31.5, "mean_absolute_difference_in_changes_between_members_as_percent_of_their_mean_size": 44.4}, "HSE06-D3(BJ) against r²SCAN+rVV10": {"on_each_member's_sign": {"agree": 3, "disagree": 0}, "on_each_pair's_order": {"agree": 2, "disagree": 0, "too_close_to_tell": 1}, "mean_difference": -0.113, "mean_absolute_difference_as_percent_of_the_mean_size": 21.0, "mean_absolute_difference_in_changes_between_members_as_percent_of_their_mean_size": 27.8}, "ωB97M-V against r²SCAN+rVV10": {"on_each_member's_sign": {"agree": 3, "disagree": 0}, "on_each_pair's_order": {"agree": 2, "disagree": 0, "too_close_to_tell": 1}, "mean_difference": -0.0433, "mean_absolute_difference_as_percent_of_the_mean_size": 9.3, "mean_absolute_difference_in_changes_between_members_as_percent_of_their_mean_size": 61.1}}}, {"quantity": "the energy of the fastest reaction's top on the full layer, from the reactants, in eV", "methods_and_checks": ["Plane-wave PAW DFT on slabs in the DFT code. Learned potentials proposed the structures, r²SCAN+rVV10 converged them, and any other method is a single point on those. Energies have no zero-point terms. Each member has the fastest of its searched reactions, by transition-state theory at 250 °C and 10 Pa, so the sort can change along the series. A product can fall back until its by-product leaves, or until a further step uses it up, which is assumed to take a second. An H atom that splits off an arriving molecule on a metal is assumed not to return. The layer is one packing in a small periodic cell, on an ideal slab, and a missing molecule repeats in every cell. A real layer has a range of gaps, and boundaries and dirt, and can spread aside to make room. A co-reactant can also change it, as by hydrolysing a silane's remaining ligands. So these numbers don't say whether a real film grows. No barrier in a layer has been checked against a measurement. Forty cases on layers were searched again, from another seed and with twice the effort. In r²SCAN+rVV10, 76 bound states moved by 0.06 eV on average (5% of the binding), and three were lower by 0.2 to 0.9 eV. 126 reactions' tops moved by 0.15 eV (13% of their mean distance from the gas's level): 12 were lower by 0.2 to 1.3 eV, and 14 higher by 0.2 to 1.0. So the fastest rate at 250 °C moved over a hundredfold on 17 of 75 faces. Both searches share their potentials and their rules for sites, and can miss the same path. These are calculated steps on ideal slabs, and no forecast of whether or where a film grows, even where the methods agree. A rule that we built on such steps called 22 of 50 published cases of selective deposition rightly (44%), where always saying “no selectivity” gets 25."], "members": [{"member": "Ru(EtCp)₂ [bis(ethylcyclopentadienyl)ruthenium]", "note": "O–H* + Ru(EtCp)₂ → O–Ru(EtCp)* + EtCpH.", "r²SCAN+rVV10": 1.78, "rev-vdW-DF2": 1.8, "optB88-vdW": 1.37, "HSE06-D3(BJ)": 1.87, "ωB97M-V": 2.02}, {"member": "Ru(tmm)(CO)₃ [tricarbonyl(trimethylenemethane)ruthenium]", "note": "Ru(tmm)(CO)₃ → Ru(tmm)(CO)₂* + CO.", "r²SCAN+rVV10": 1.35, "rev-vdW-DF2": 1.43, "optB88-vdW": 1.09, "HSE06-D3(BJ)": 1.26, "ωB97M-V": 1.05}, {"member": "RuO₄ [ruthenium tetroxide]", "note": "C–H* + RuO₄ → C–(RuO₄·H)*.", "r²SCAN+rVV10": 0.81, "rev-vdW-DF2": 0.9, "optB88-vdW": 0.74, "HSE06-D3(BJ)": 0.66, "ωB97M-V": 0.84}], "agreement": {"margin": 0.1, "all methods": {"on_each_member's_sign": {"agree": 3, "disagree": 0}, "on_each_pair's_order": {"agree": 3, "disagree": 0}}, "rev-vdW-DF2 against r²SCAN+rVV10": {"on_each_member's_sign": {"agree": 3, "disagree": 0}, "on_each_pair's_order": {"agree": 3, "disagree": 0}, "mean_difference": 0.0633, "mean_absolute_difference_as_percent_of_the_mean_size": 4.8, "mean_absolute_difference_in_changes_between_members_as_percent_of_their_mean_size": 7.2}, "optB88-vdW against r²SCAN+rVV10": {"on_each_member's_sign": {"agree": 3, "disagree": 0}, "on_each_pair's_order": {"agree": 3, "disagree": 0}, "mean_difference": -0.247, "mean_absolute_difference_as_percent_of_the_mean_size": 18.8, "mean_absolute_difference_in_changes_between_members_as_percent_of_their_mean_size": 35.1}, "HSE06-D3(BJ) against r²SCAN+rVV10": {"on_each_member's_sign": {"agree": 3, "disagree": 0}, "on_each_pair's_order": {"agree": 3, "disagree": 0}, "mean_difference": -0.05, "mean_absolute_difference_as_percent_of_the_mean_size": 8.4, "mean_absolute_difference_in_changes_between_members_as_percent_of_their_mean_size": 24.7}, "ωB97M-V against r²SCAN+rVV10": {"on_each_member's_sign": {"agree": 3, "disagree": 0}, "on_each_pair's_order": {"agree": 3, "disagree": 0}, "mean_difference": -0.01, "mean_absolute_difference_as_percent_of_the_mean_size": 14.5, "mean_absolute_difference_in_changes_between_members_as_percent_of_their_mean_size": 55.7}}}]}